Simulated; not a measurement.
{"property": "ideal shear strength", "host": "CdSe", "host_structure": "zinc-blende", "load": "shear on (1 1 1) along [1 -1 0]", "series": ["Ideal strengths of zinc-blende CdSe", "The ideal strength of zinc-blende crystals in shear on (1 1 1) along [1 -1 0]"], "definition": "The crystal's (1 1 1) planes, whose normal is z, are sheared evenly towards [1 -1 0], which is x, with its atoms and the other five stresses relaxed. The ideal strength is the first peak of the true stress against the engineering strain, along a path that keeps the cell's periodicity and the symmetry that the load leaves. It is an upper bound for a crystal with no defects, and real ones usually fail far below it.", "method": "r²SCAN, PBEsol and RPBE each relaxed the crystal and followed its own path, in VASP 6.6.1 (a patched build), in a cell of 2 atoms with 4,096 k-points and Gaussian smearing of 0.1 eV. All values are from plane waves to 600 eV and the PAW datasets Cd_GW and Se_GW. Stresses were corrected for the basis's Pulay stress. An optimiser of ours relaxed whatever the load's symmetry leaves free, until what was left should change the stress by about 1% or 0.02 GPa, though a point, even the peak, can be some 6% high where the crystal is about to give way. The highest point was then nudged, within that symmetry, and relaxed again more tightly. A fall of under 2% or 0.03 GPa isn't counted as a peak. The peak is the highest calculated point, so its strain can be off by half a step, and its stress can be about 2% low. HSE06 is a single point at r²SCAN's peak, on 125 k-points. Its stress is the slope of its energy along that path, with r²SCAN's change to the finer mesh added, so it only estimates its own peak. The runs had no spin. r²SCAN's path was tested near its highest stress, and further back if it was unstable there. The test took the phonons by finite displacements (Phonopy), at the 16 wavevectors of a supercell of 32 atoms with 48 k-points, and long waves in every direction from the elastic constants under that stress. It misses instabilities at other wavevectors, and any that has healed by that strain. Wavevectors are in the conventional cell's reciprocal vectors. Gaps are those on the k-mesh. There is no spin–orbit coupling, zero-point motion or temperature.", "known_errors": "On the cases calculated so far, the main method missed its check against published measurements, most of them taken from abstracts or at second hand: a crystal's lowest limit in shear differed from the stress at an indenter's first pop-in by 38% (1.9 GPa) at the median of 22 crystals, and was the higher in 12, and the order was right in 83% of the pairs whose measurements differ by over 30%. In a sample of cases, a finer k-mesh with less smearing moved most peaks by under 1%, but several metals' by up to 7%. Where a curve pauses, the mesh can also decide whether that pause counts as the first peak, and so change the value severalfold. Single points in a second code, our DFT code, on the same structures gave most peak stresses within 2%, and all over 1 GPa within 6%. Where PBEsol's peak was estimated in the same way as HSE06's, as a test, it missed that functional's own by 1% at the median, but by over 10% in a few cases.", "peak_stress_GPa": {"r2SCAN": 2.15, "PBEsol": 2.15, "RPBE": 2.51, "HSE06": 2.59}, "agreement": "The methods span 0.44 GPa, or 19% of their mean size.", "strain_at_the_peak_percent": {"r2SCAN": 35.0, "PBEsol": 31.5, "RPBE": 36.9}, "how_the_path_ends": {"r2SCAN, PBEsol and RPBE": "The stress passes through a smooth peak."}, "earlier_instability": "In r²SCAN no tested phonon or long wave is clearly unstable at a strain of 31.5%, where the stress is 98% of its highest.", "peak_stress_over_modulus_under_this_load_r2SCAN": 0.199, "unstrained_crystal": {"space_group": "F-43m (216)", "conventional_cell_to_which_the_indices_refer": {"r2SCAN": {"a_ang": 6.13}, "PBEsol": {"a_ang": 6.082}, "RPBE": {"a_ang": 6.284}}, "modulus_under_this_load_from_the_elastic_constants_r2SCAN_GPa": 10.8, "the_same_from_a_parabola_through_the_path's_first_three_points_r2SCAN_GPa": 10.8, "structure_r2SCAN": {"cell_ang": [[-2.167, -1.251, 3.539], [2.167, -1.251, 3.539], [0.0, 2.503, 3.539]], "atoms_ang": ["Cd 0.000 0.000 0.000", "Se 0.000 0.000 2.654"]}}, "path_r2SCAN": {"columns": ["strain_percent", "stress_GPa", "energy_meV_per_atom", "volume_change_percent", "strain_along_z_percent", "the_Cd–Se_bond_that_stretches_most_ang", "gap_eV"], "rows": ["0.0 | 0.0 | 0.0 | 0.0 | 0.0 | 2.654 | 1.03", "1.4 | 0.15 | 0.2 | 0.0 | 0.0 | 2.654 | 1.0", "3.5 | 0.38 | 1.2 | -0.1 | 0.0 | 2.655 | 0.96", "7.0 | 0.74 | 4.7 | -0.2 | 0.0 | 2.657 | 0.9", "10.5 | 1.06 | 10.5 | -0.5 | -0.1 | 2.66 | 0.84", "14.0 | 1.33 | 18.2 | -0.9 | -0.3 | 2.664 | 0.79", "17.5 | 1.56 | 27.7 | -1.4 | -0.6 | 2.669 | 0.75", "21.0 | 1.74 | 38.8 | -2.2 | -0.9 | 2.675 | 0.71", "24.5 | 1.88 | 51.1 | -3.0 | -1.4 | 2.681 | 0.68", "28.0 | 2.0 | 64.3 | -4.1 | -1.9 | 2.688 | 0.65", "31.5 | 2.1 | 78.2 | -5.2 | -2.4 | 2.697 | 0.63", "35.0 | 2.15 | 92.4 | -6.4 | -2.9 | 2.707 | 0.62", "36.8 | 2.13 | 99.4 | -7.0 | -3.2 | 2.712 | 0.62", "38.5 | 2.06 | 106.1 | -7.6 | -3.4 | 2.717 | 0.62"]}, "tests_of_stability_r2SCAN": {"columns": ["strain_percent", "lowest_phonon", "stiffness_of_the_softest_long_wave_GPa"], "rows": ["31.5 | 0.78 THz at q = (1, 0, 0) | 1.4"]}, "path_PBEsol_strain_percent_and_stress_GPa": "0.0 0.0; 1.4 0.15; 3.5 0.39; 7.0 0.75; 10.5 1.09; 14.0 1.39; 17.5 1.63; 21.0 1.82; 24.5 1.97; 28.0 2.08; 31.5 2.15; 35.0 2.13; 38.5 1.97", "path_RPBE_strain_percent_and_stress_GPa": "0.0 0.0; 1.4 0.15; 3.5 0.38; 7.0 0.75; 10.5 1.1; 14.0 1.42; 17.5 1.7; 21.0 1.93; 24.5 2.13; 28.0 2.3; 31.5 2.42; 35.0 2.5; 36.9 2.51; 38.5 2.51; 40.2 2.45; 42.0 2.34", "at_the_highest_stress_r2SCAN": {"space_group": "P1 (1)", "stresses_xx_yy_zz_yz_xz_xy_GPa_tension_positive": [0.0, -0.01, 0.02, 0.0, 2.15, -0.01], "bonds_in_the_cell_with_their_lengths_unstrained_and_here_ang": ["1 Cd–Se: 2.65 to 2.71", "1 Cd–Se: 2.65 to 2.70", "2 Cd–Se: 2.65 to 2.65"], "structure": {"cell_ang": [[-0.955, -1.844, 3.436], [3.119, -1.844, 3.436], [1.552, 2.008, 3.436]], "atoms_ang": ["Cd -0.061 -0.009 0.057", "Se 0.990 -0.411 2.520"]}}, "gaps_there_on_HSE06's_mesh_eV": {"HSE06": 0.98, "r2SCAN": 0.61}, "run_times": ["r²SCAN relaxation of the crystal, in VASP (2 atoms): 182 s on 16 vCPUs (AMD EPYC).", "r²SCAN relaxations along the path, in VASP, 5 runs (2 atoms): 1,244 to 1,398 s each on 16 vCPUs (AMD EPYC, Intel Xeon).", "HSE06 single point at the peak, in VASP (2 atoms): 695 s on 32 vCPUs (AMD EPYC).", "r²SCAN single point at the peak, in VASP (2 atoms): 26 s on 16 vCPUs (AMD EPYC).", "r²SCAN phonons and stiffness of the unstrained crystal, in VASP (32 atoms): 2,410 s on 32 vCPUs (AMD EPYC).", "r²SCAN phonons and stiffness of the strained crystal, in VASP (32 atoms): 6,027 s on 32 vCPUs (Intel Xeon).", "PBEsol relaxation of the crystal, in VASP (2 atoms): 34 s on 16 vCPUs (Intel Xeon).", "PBEsol relaxations along the path, in VASP (2 atoms): 1,240 s on 16 vCPUs (AMD EPYC).", "RPBE relaxation of the crystal, in VASP (2 atoms): 61 s on 16 vCPUs (AMD EPYC).", "RPBE relaxations along the path, in VASP, 3 runs (2 atoms): 1,241 to 1,463 s each on 16 vCPUs (AMD EPYC)."]}